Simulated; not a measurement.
{"formula": "Fr2PtP2", "space_group": "Cmcm", "property": "electric field gradients and quadrupole couplings", "method": {"name": "r²SCAN+rVV10", "program": "dft", "known_error": "In our tests on 74 crystals, 83 quadrupole couplings of various elements lay typically 10% from the measured ones, and within 25% four times in five, though small ones can be far off."}, "notes": ["The gradients are for atoms at rest. Vzz is the tensor's principal value of largest size. A site's number counts its element's sites in the structure's order.", "Spin–orbit coupling is left out, which can move the gradients at and beside Pt. In our tests it moved some heavy elements' by next to nothing, and Bi's in Bi₂Se₃ by over half.", "We haven't compared a gradient at Fr1 and Fr2 with measurement, so the known error doesn't cover it.", "The remaining notes are on the crystal's structure and ground state.", "Nearly all the compounds of Fr from which the hull is built are copies of like elements' compounds, so a missing competing phase is likelier than usual."], "caution": "Some of these results are doubtful; see the notes after them.", "structure": {"cell": {"a": 6.906, "b": 14.955, "c": 6.323}, "sites": [["Fr", "4c", 0, 0.2135, 0.25], ["Fr", "4c", 0, 0.5848, 0.25], ["Pt", "4a", 0, 0, 0], ["P", "8g", 0.158, 0.9037, 0.25]], "relaxed_in": "r²SCAN+rVV10", "starting_structure": "a guess, made by putting other elements into another crystal's structure, with its cell estimated from like compounds, by learned potentials and a fit to DFT's volumes"}, "values": {"sites": {"Fr1": {"Vzz_1e21_V_per_m2": -22.6, "asymmetry": 0.49, "Vzz_axis": "along b"}, "Fr2": {"Vzz_1e21_V_per_m2": -21.3, "asymmetry": 0.85, "Vzz_axis": "along a"}, "Pt": {"Vzz_1e21_V_per_m2": null}, "P": {"Vzz_1e21_V_per_m2": 4.31, "asymmetry": 0.55}}}, "ground_state": {"method": "r²SCAN+rVV10", "program": "dft", "energy_above_hull_meV_per_atom": 0, "magnetic_order": "none"}, "notes_on_the_results": {"notes": ["In 10²¹ V/m², Vzz comes out as +23.3 (asymmetry 0.07) at Pt. That isn't given as a value, since it's what is left of large parts that cancel, on which our codes have disagreed.", "Where the asymmetry is near 1, Vzz's sign and axis say little.", "The remaining notes are on the crystal's structure and ground state.", "At its size, the gap in r²SCAN+rVV10 is typically 20 to 40% too narrow, by our tests, and can be under half the real one."]}, "run_times": {"this_property": ["r²SCAN+rVV10 single point with electric field gradients (10 atoms, 120 k-points): 33 s on 4 vCPUs (Intel Xeon)."]}}